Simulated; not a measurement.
{"series": "Adsorption of ammonia and the methylamines on TiN(111), with a full layer of O in the places of the next N, and H on one O in three", "what_changes": "the number of methyl groups", "about": "These values are gathered from the members' own records, and the series may have further members that aren't given here. A pair of members is compared in the methods that have both. The methods disagree on it if two put it in opposite orders, each by more than any stated margin, and it's otherwise too close to tell if one is within that margin. Signs are counted likewise. A percentage is null where the mean size is within the margin. Agreement between methods doesn't show that they're right.", "quantities": [{"quantity": "adsorption energy, in eV", "methods_and_checks": ["Plane-wave PAW DFT, with one adsorbate in a periodic slab's cell. A learned potential proposed the poses, r²SCAN+rVV10 relaxed the best, and the other functionals took its lowest structure, which they relaxed again on metals and left as it was elsewhere, so another form may be lower in them. Each value is for the lowest structure found in which the adsorbate stays whole, counted from the clean slab and the free adsorbate, and is negative for binding. A member that reacted in every start, or in effect in its lowest structure, is missing. Reactions weren't searched for and no barrier was calculated, so a member with no remark on a lower product may be only metastable too. Members can also differ in their cell, as each one's coverage shows, and unlike surfaces in their slab's thickness and in how fully they're ended."], "members": [{"member": "NH3", "note": "1.1 per nm²; hydrogen-bonded; its class is unchecked against measurements", "r²SCAN+rVV10": -0.71, "rev-vdW-DF2": -0.69, "vdW-DF2": -0.58}, {"member": "HNMe2", "note": "1.1 per nm²; N bonded to the surface's H at 1.31 Å, hydrogen-bonded; the search also met a lower product of a reaction, at -1.10 eV in r²SCAN+rVV10; its class is unchecked against measurements", "r²SCAN+rVV10": -0.97, "rev-vdW-DF2": -0.95, "vdW-DF2": -0.82}, {"member": "NMe3", "note": "1.1 per nm²; N bonded to the surface's H at 1.16 Å, hydrogen-bonded; its class is unchecked against measurements", "r²SCAN+rVV10": -1.14, "rev-vdW-DF2": -1.1}], "agreement": {"margin": 0.05, "all methods": {"on_each_member's_sign": {"agree": 3, "disagree": 0}, "on_each_pair's_order": {"agree": 3, "disagree": 0}}, "rev-vdW-DF2 against r²SCAN+rVV10": {"on_each_member's_sign": {"agree": 3, "disagree": 0}, "on_each_pair's_order": {"agree": 3, "disagree": 0}, "mean_difference": 0.0267, "mean_absolute_difference_as_percent_of_the_mean_size": 2.8, "mean_absolute_difference_in_changes_between_members_as_percent_of_their_mean_size": 4.7}, "vdW-DF2 against r²SCAN+rVV10": {"on_each_member's_sign": {"agree": 2, "disagree": 0}, "on_each_pair's_order": {"agree": 1, "disagree": 0}, "mean_difference": 0.14, "mean_absolute_difference_as_percent_of_the_mean_size": 16.7, "mean_absolute_difference_in_changes_between_members_as_percent_of_their_mean_size": 7.7}}}]}